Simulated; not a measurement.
{"series": "Fe clusters on monolayer MoTe₂", "what_changes": "the number of atoms", "about": "These values are gathered from the members' own records, and the series may have further members that aren't given here. A pair of members is compared in the methods that have both. The methods disagree on it if two put it in opposite orders, each by more than any stated margin, and it's otherwise too close to tell if one is within that margin. Signs are counted likewise. A percentage is null where the mean size is within the margin. Agreement between methods doesn't show that they're right.", "quantities": [{"quantity": "heaped less flat, for the whole cluster (positive if flat is lower), in eV", "methods_and_checks": ["Slab DFT in our DFT code, on the lowest flat and heaped clusters that a search with learned potentials and DFT found. Each semilocal method relaxed those, and any hybrid's or VASP's values are single points. A positive binding is a gain. One that breaks or much stretches a bond of the slab counts as reacted, and is used only where no other was found, or where most clusters react. A cluster is heaped if an atom sits on top of others, or stands over 1.2 Å above one and clearly further from the slab, so an upright one counts. Any other is called flat, and can be tilted, puckered or even three-dimensional. Either may be a saddle. This method missed our own marks against measurements. In r²SCAN+rVV10, dimers' binding on metals had a median error of 47% (0.09 eV; always guessing the measured median gives 34%), too strong in 6 of 14, with the right sign in 10 of 11 changes over 0.1 eV. Lone atoms' binding, nearly all on metals, had a median error of 26% (0.53 eV; always guessing the measured median gives 15%), too strong in 21 of 26, with the right sign in 48 of 62 changes over 0.1 eV. Whether the flat cluster of six is the lower gave the observed wetting in 50 of 59 pairs, and wrongly said 'wets' in 9 and 'does not wet' in 0, while guessing that metals alone are wetted gets 50. No nitride, silica or passivated face was among these. The search can miss a form's lowest cluster, and the slab, its mesh or a sheet's cell can be too small. A search of twice the effort from another seed, on 25 random pairs whose surface mostly stays intact, ended over 0.1 eV lower for 8 of 129 structures and as much higher for 1 (by at most 1.2 eV, or 11% of that one's binding against free atoms). It found 6 forms that the first hadn't, and missed 3. With a denser mesh (and a metal one layer thicker) or a wider sheet, the binding per atom of 12 clusters of four against free atoms moved by at most 0.09 eV (2%). Heaped less flat moved by at most 0.11 eV (10% of its mean size), but for one case whose new search missed the lowest heap, by 2.0 eV."], "members": [{"member": "2 atoms", "note": "Its heaped form reaches 2.5 Å deeper than the flat one, into the surface or a hollow of it, and so isn't a mound on top. A reacted structure lies 3.1 eV lower in r²SCAN+rVV10. Its own record lists doubts.", "r²SCAN+rVV10": -1.14, "PBEsol": -1.24, "rev-vdW-DF2": -1.17, "HSE06+D3(BJ)": -0.97}, {"member": "3 atoms", "note": "Its flat form's atoms differ in height by 1.3 Å, so that form isn't a level layer. Its heaped form reaches 3.8 Å deeper than the flat one, into the surface or a hollow of it, and so isn't a mound on top. A reacted structure lies 3.6 eV lower in r²SCAN+rVV10. Its own record lists doubts.", "r²SCAN+rVV10": -1.11, "PBEsol": -1.52, "rev-vdW-DF2": -1.25}, {"member": "4 atoms", "note": "Its flat form's atoms differ in height by 1.4 Å, so that form isn't a level layer. A reacted structure lies 4.9 eV lower in r²SCAN+rVV10. Its own record lists doubts.", "r²SCAN+rVV10": -0.13, "HSE06+D3(BJ)": 0.39}, {"member": "5 atoms", "note": "Its flat form's atoms differ in height by 1.3 Å, so that form isn't a level layer. A reacted structure lies 5.9 eV lower in r²SCAN+rVV10. Its own record lists doubts.", "r²SCAN+rVV10": -0.4, "PBEsol": -0.47, "rev-vdW-DF2": -0.43}, {"member": "6 atoms", "note": "Its flat form's atoms differ in height by 1.4 Å, so that form isn't a level layer. A reacted structure lies 5.7 eV lower in r²SCAN+rVV10. Its own record lists doubts.", "r²SCAN+rVV10": -0.66, "PBEsol": -0.71, "rev-vdW-DF2": -0.85, "HSE06+D3(BJ)": 0.09}], "agreement": {"margin": 0.05, "all methods": {"on_each_member's_sign": {"agree": 3, "disagree": 2}, "on_each_pair's_order": {"agree": 7, "disagree": 0, "too_close_to_tell": 1}}, "PBEsol against r²SCAN+rVV10": {"on_each_member's_sign": {"agree": 4, "disagree": 0}, "on_each_pair's_order": {"agree": 5, "disagree": 0, "too_close_to_tell": 1}, "mean_difference": -0.157, "mean_absolute_difference_as_percent_of_the_mean_size": 19.0, "mean_absolute_difference_in_changes_between_members_as_percent_of_their_mean_size": 41.6}, "rev-vdW-DF2 against r²SCAN+rVV10": {"on_each_member's_sign": {"agree": 4, "disagree": 0}, "on_each_pair's_order": {"agree": 5, "disagree": 0, "too_close_to_tell": 1}, "mean_difference": -0.0975, "mean_absolute_difference_as_percent_of_the_mean_size": 11.8, "mean_absolute_difference_in_changes_between_members_as_percent_of_their_mean_size": 22.1}, "HSE06+D3(BJ) against r²SCAN+rVV10": {"on_each_member's_sign": {"agree": 1, "disagree": 2}, "on_each_pair's_order": {"agree": 3, "disagree": 0}, "mean_difference": 0.48, "mean_absolute_difference_as_percent_of_the_mean_size": 74.6, "mean_absolute_difference_in_changes_between_members_as_percent_of_their_mean_size": 57.4}}}, {"quantity": "binding of the last atom, against a lone adatom, in eV", "methods_and_checks": ["Slab DFT in our DFT code, on the lowest flat and heaped clusters that a search with learned potentials and DFT found. Each semilocal method relaxed those, and any hybrid's or VASP's values are single points. A positive binding is a gain. One that breaks or much stretches a bond of the slab counts as reacted, and is used only where no other was found, or where most clusters react. A cluster is heaped if an atom sits on top of others, or stands over 1.2 Å above one and clearly further from the slab, so an upright one counts. Any other is called flat, and can be tilted, puckered or even three-dimensional. Either may be a saddle. This method missed our own marks against measurements. In r²SCAN+rVV10, dimers' binding on metals had a median error of 47% (0.09 eV; always guessing the measured median gives 34%), too strong in 6 of 14, with the right sign in 10 of 11 changes over 0.1 eV. Lone atoms' binding, nearly all on metals, had a median error of 26% (0.53 eV; always guessing the measured median gives 15%), too strong in 21 of 26, with the right sign in 48 of 62 changes over 0.1 eV. Whether the flat cluster of six is the lower gave the observed wetting in 50 of 59 pairs, and wrongly said 'wets' in 9 and 'does not wet' in 0, while guessing that metals alone are wetted gets 50. No nitride, silica or passivated face was among these. The search can miss a form's lowest cluster, and the slab, its mesh or a sheet's cell can be too small. A search of twice the effort from another seed, on 25 random pairs whose surface mostly stays intact, ended over 0.1 eV lower for 8 of 129 structures and as much higher for 1 (by at most 1.2 eV, or 11% of that one's binding against free atoms). It found 6 forms that the first hadn't, and missed 3. With a denser mesh (and a metal one layer thicker) or a wider sheet, the binding per atom of 12 clusters of four against free atoms moved by at most 0.09 eV (2%). Heaped less flat moved by at most 0.11 eV (10% of its mean size), but for one case whose new search missed the lowest heap, by 2.0 eV."], "members": [{"member": "2 atoms", "note": "In r²SCAN+rVV10 the lone adatom has sunk into the surface, while 1 of the 2 atoms of the cluster that the energies use lies over 1.5 Å higher. So its bindings against lone adatoms include the cost of bringing those up, and don't say how atoms bind when they meet on top of the surface. Its heaped form reaches 2.5 Å deeper than the flat one, into the surface or a hollow of it, and so isn't a mound on top. A reacted structure lies 3.1 eV lower in r²SCAN+rVV10. Its own record lists doubts.", "r²SCAN+rVV10": -2.09, "PBEsol": -2.14, "rev-vdW-DF2": -2.03, "HSE06+D3(BJ)": -1.84}, {"member": "3 atoms", "note": "In r²SCAN+rVV10 the lone adatom has sunk into the surface, while 1 of the 3 atoms of the cluster that the energies use lies over 1.5 Å higher. So its bindings against lone adatoms include the cost of bringing those up, and don't say how atoms bind when they meet on top of the surface. Its flat form's atoms differ in height by 1.3 Å, so that form isn't a level layer. Its heaped form reaches 3.8 Å deeper than the flat one, into the surface or a hollow of it, and so isn't a mound on top. A reacted structure lies 3.6 eV lower in r²SCAN+rVV10. Its own record lists doubts.", "r²SCAN+rVV10": -0.5, "PBEsol": -0.22, "rev-vdW-DF2": -0.26}, {"member": "4 atoms", "note": "In r²SCAN+rVV10 the lone adatom has sunk into the surface, while 4 of the 4 atoms of the cluster that the energies use lie over 1.5 Å higher. So its bindings against lone adatoms include the cost of bringing those up, and don't say how atoms bind when they meet on top of the surface. Its flat form's atoms differ in height by 1.4 Å, so that form isn't a level layer. A reacted structure lies 4.9 eV lower in r²SCAN+rVV10. Its own record lists doubts.", "r²SCAN+rVV10": -1.2, "PBEsol": -1.58, "rev-vdW-DF2": -1.23}, {"member": "5 atoms", "note": "In r²SCAN+rVV10 the lone adatom has sunk into the surface, while 5 of the 5 atoms of the cluster that the energies use lie over 1.5 Å higher. So its bindings against lone adatoms include the cost of bringing those up, and don't say how atoms bind when they meet on top of the surface. Its flat form's atoms differ in height by 1.3 Å, so that form isn't a level layer. A reacted structure lies 5.9 eV lower in r²SCAN+rVV10. Its own record lists doubts.", "r²SCAN+rVV10": 0.01, "PBEsol": -0.26, "rev-vdW-DF2": -0.34}, {"member": "6 atoms", "note": "In r²SCAN+rVV10 the lone adatom has sunk into the surface, while 6 of the 6 atoms of the cluster that the energies use lie over 1.5 Å higher. So its bindings against lone adatoms include the cost of bringing those up, and don't say how atoms bind when they meet on top of the surface. Its flat form's atoms differ in height by 1.4 Å, so that form isn't a level layer. A reacted structure lies 5.7 eV lower in r²SCAN+rVV10. Its own record lists doubts.", "r²SCAN+rVV10": 0.13, "PBEsol": 0.02, "rev-vdW-DF2": 0.14}], "agreement": {"margin": 0.05, "all methods": {"on_each_member's_sign": {"agree": 3, "disagree": 0, "too_close_to_tell": 2}, "on_each_pair's_order": {"agree": 9, "disagree": 1}}, "PBEsol against r²SCAN+rVV10": {"on_each_member's_sign": {"agree": 3, "disagree": 0, "too_close_to_tell": 2}, "on_each_pair's_order": {"agree": 9, "disagree": 0, "too_close_to_tell": 1}, "mean_difference": -0.106, "mean_absolute_difference_as_percent_of_the_mean_size": 27.7, "mean_absolute_difference_in_changes_between_members_as_percent_of_their_mean_size": 27.3}, "rev-vdW-DF2 against r²SCAN+rVV10": {"on_each_member's_sign": {"agree": 4, "disagree": 0, "too_close_to_tell": 1}, "on_each_pair's_order": {"agree": 9, "disagree": 1}, "mean_difference": -0.014, "mean_absolute_difference_as_percent_of_the_mean_size": 17.6, "mean_absolute_difference_in_changes_between_members_as_percent_of_their_mean_size": 22.5}}}, {"quantity": "energy per atom over the bulk metal, in eV", "methods_and_checks": ["Slab DFT in our DFT code, on the lowest flat and heaped clusters that a search with learned potentials and DFT found. Each semilocal method relaxed those, and any hybrid's or VASP's values are single points. A positive binding is a gain. One that breaks or much stretches a bond of the slab counts as reacted, and is used only where no other was found, or where most clusters react. A cluster is heaped if an atom sits on top of others, or stands over 1.2 Å above one and clearly further from the slab, so an upright one counts. Any other is called flat, and can be tilted, puckered or even three-dimensional. Either may be a saddle. This method missed our own marks against measurements. In r²SCAN+rVV10, dimers' binding on metals had a median error of 47% (0.09 eV; always guessing the measured median gives 34%), too strong in 6 of 14, with the right sign in 10 of 11 changes over 0.1 eV. Lone atoms' binding, nearly all on metals, had a median error of 26% (0.53 eV; always guessing the measured median gives 15%), too strong in 21 of 26, with the right sign in 48 of 62 changes over 0.1 eV. Whether the flat cluster of six is the lower gave the observed wetting in 50 of 59 pairs, and wrongly said 'wets' in 9 and 'does not wet' in 0, while guessing that metals alone are wetted gets 50. No nitride, silica or passivated face was among these. The search can miss a form's lowest cluster, and the slab, its mesh or a sheet's cell can be too small. A search of twice the effort from another seed, on 25 random pairs whose surface mostly stays intact, ended over 0.1 eV lower for 8 of 129 structures and as much higher for 1 (by at most 1.2 eV, or 11% of that one's binding against free atoms). It found 6 forms that the first hadn't, and missed 3. With a denser mesh (and a metal one layer thicker) or a wider sheet, the binding per atom of 12 clusters of four against free atoms moved by at most 0.09 eV (2%). Heaped less flat moved by at most 0.11 eV (10% of its mean size), but for one case whose new search missed the lowest heap, by 2.0 eV."], "members": [{"member": "2 atoms", "note": "Its heaped form reaches 2.5 Å deeper than the flat one, into the surface or a hollow of it, and so isn't a mound on top. A reacted structure lies 3.1 eV lower in r²SCAN+rVV10. Its own record lists doubts.", "r²SCAN+rVV10": 2.47, "PBEsol": 2.42, "rev-vdW-DF2": 2.33}, {"member": "3 atoms", "note": "Its flat form's atoms differ in height by 1.3 Å, so that form isn't a level layer. Its heaped form reaches 3.8 Å deeper than the flat one, into the surface or a hollow of it, and so isn't a mound on top. A reacted structure lies 3.6 eV lower in r²SCAN+rVV10. Its own record lists doubts.", "r²SCAN+rVV10": 2.29, "PBEsol": 2.13, "rev-vdW-DF2": 2.08}, {"member": "4 atoms", "note": "Its flat form's atoms differ in height by 1.4 Å, so that form isn't a level layer. A reacted structure lies 4.9 eV lower in r²SCAN+rVV10. Its own record lists doubts.", "r²SCAN+rVV10": 2.37, "PBEsol": 2.33, "rev-vdW-DF2": 2.2}, {"member": "5 atoms", "note": "Its flat form's atoms differ in height by 1.3 Å, so that form isn't a level layer. A reacted structure lies 5.9 eV lower in r²SCAN+rVV10. Its own record lists doubts.", "r²SCAN+rVV10": 2.18, "PBEsol": 2.18, "rev-vdW-DF2": 2.09}, {"member": "6 atoms", "note": "Its flat form's atoms differ in height by 1.4 Å, so that form isn't a level layer. A reacted structure lies 5.7 eV lower in r²SCAN+rVV10. Its own record lists doubts.", "r²SCAN+rVV10": 2.03, "PBEsol": 2.04, "rev-vdW-DF2": 1.94}], "agreement": {"margin": 0.04, "all methods": {"on_each_member's_sign": {"agree": 5, "disagree": 0}, "on_each_pair's_order": {"agree": 9, "disagree": 1}}, "PBEsol against r²SCAN+rVV10": {"on_each_member's_sign": {"agree": 5, "disagree": 0}, "on_each_pair's_order": {"agree": 9, "disagree": 1}, "mean_difference": -0.048, "mean_absolute_difference_as_percent_of_the_mean_size": 2.3, "mean_absolute_difference_in_changes_between_members_as_percent_of_their_mean_size": 36.4}, "rev-vdW-DF2 against r²SCAN+rVV10": {"on_each_member's_sign": {"agree": 5, "disagree": 0}, "on_each_pair's_order": {"agree": 9, "disagree": 0, "too_close_to_tell": 1}, "mean_difference": -0.14, "mean_absolute_difference_as_percent_of_the_mean_size": 6.2, "mean_absolute_difference_in_changes_between_members_as_percent_of_their_mean_size": 29.9}}}]}